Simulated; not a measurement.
{"formula": "Sr2RhZrO6", "space_group": "P-1", "property": "magnetocrystalline anisotropy and orbital moments", "method": {"name": "r²SCAN with spin–orbit coupling, by second variation with a local stand-in for r²SCAN's exchange–correlation kernel in the spins' response", "program": "dft", "known_error": "On 20 ferromagnetic metals in our tests, given their measured structures and orders, it had the measured easy direction for 15 and the anisotropy constant within a factor of two for 10, but another order can reverse its sign."}, "notes": ["These values belong to the calculated collinear order, which may well not be the real one, and another order would have others.", "The finest k-mesh has 2,744 points, with 81 empty bands and a smearing of 0.1 eV.", "An element's sites are numbered as they come in the structure.", "The remaining notes are on the crystal's structure and ground state.", "The crystal's structure is within 0.1 Å of space group C2/m.", "Without a U, r²SCAN can turn an insulating oxide or halide with moments into a metal.", "r²SCAN can give a metal moments that are too large, or that the real one lacks, and can choose the wrong order."], "caution": "The crystal's structure or ground state is in some doubt; see the notes after the results.", "values": {"anisotropy_constant_MJ_per_m3": null}, "structure": {"cell": {"a": 5.666, "b": 5.664, "c": 5.673, "alpha": 60.14, "beta": 60.51, "gamma": 59.95}, "sites": [["Sr", "2i", 0.2526, 0.2508, 0.2449], ["Rh", "1a", 0, 0, 0], ["Zr", "1h", 0.5, 0.5, 0.5], ["O", "2i", 0.1886, 0.7594, 0.3001], ["O", "2i", 0.2754, 0.7236, 0.7868], ["O", "2i", 0.2726, 0.2174, 0.7826]], "relaxed_in": "r²SCAN", "starting_structure": "a guess, made by putting other elements into another crystal's structure, and relaxing or resizing it with learned potentials"}, "ground_state": {"method": "r²SCAN", "program": "dft", "energy_above_hull_meV_per_atom": 0, "magnetic_order": "ferromagnetic"}, "notes_on_the_results": {"notes": ["None of the figures below is given as a value, since it is an oxide or a halide that comes out as a metal, which is often false and then spoils the anisotropy.", "Spin–orbit coupling is added to the collinear state by second variation. In r²SCAN the spin moments within atomic spheres are Rh 0.50, O1 0.07, O3 0.06, O2 0.06 μB. The net spin moment gives μ₀M = 0.09 T.", "The easiest direction comes out as [0.46 −0.64 1]. Spins along [−0.29 1 0.11] cost 0.272 meV per magnetic atom more, and along [1 0.07 −0.70], the hardest, 0.658. The barrier between the first two is K = 0.337 MJ/m³, to within about 0.111 from the k-points and their smearing.", "Orbital moments within atomic spheres, in second variation, with the spins along [0.46 −0.64 1] and then along [−0.29 1 0.11], and positive where parallel to the atom's spin: Rh 0.103 and 0.094; O1 0.012 and 0.003; O3 0.002 and 0.005; O2 0.002 and 0.009 μB.", "The remaining notes are on the crystal's structure and ground state.", "The ground state leaves out spin–orbit coupling, which is strong on Rh, and can change or remove the moments, and with them the order and any gap."]}, "run_times": {"this_property": ["r²SCAN single point with force-theorem magnetic anisotropy, 2 runs (10 atoms, 7×7×7 k-mesh, spin-polarised): 62 s and 4.1 min (14×14×14 k-mesh for the non-self-consistent bands) on 16 vCPUs (AMD EPYC).", "pymatgen, Ewald sums of magnetic dipoles: 2 s on 4 vCPUs (AMD EPYC).", "Together these used 82 vCPU-minutes."]}}